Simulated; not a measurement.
{"material": "I4/mmm In(101) on C2/m AlNbO₄(001)", "family": "metals on semiconductors and insulators", "design": {"substrate": "AlNbO4", "film": "In", "fit": 1}, "method": "One abrupt interface between two stoichiometric slabs in vacuum, at 0 K, with the film strained to the substrate. Each crystal was relaxed beforehand in r²SCAN+rVV10 in VASP. The learned potential PET-MAD ranked its faces and endings, and with D3 chose the arrangement, and but for a ferromagnet set the film's thinning and inner displacements and each slab's far face, which DFT holds as they are. r²SCAN+rVV10 in our DFT code (PAW, 480 eV, dipole correction) relaxed up to 6 Å on each side of the interface, and the same atoms of each slab alone, for up to three pairs of endings. The values are those of the pair with the highest work of separation less what its two cuts cost in the potential. Band edges are those of the unstrained bulk crystals in HSE06, plus any spin–orbit shift from r²SCAN in VASP, lined up by the atoms' potentials in each slab's middle, and followed to the interface along any field there.", "check_against_measurements": {"summary": "The barriers were compared with published measurements on 249 pairs, whatever face was measured and with a pair's two barriers related by its measured gap, and were 0.45 eV off for electrons and 0.53 for holes (root mean square), with the largest misses on wide gaps. Their differences between two substrates under one metal beat predicting none, though for electrons only narrowly without the gaps of over 5 eV, but those between two metals on one substrate didn't: they were 0.44 eV off against 0.38, though 70% of those measured at 0.2 eV or more had the right sign. The works were compared with those of 62 pairs, mostly from liquid drops on ceramics or glass and then raised by 28% (the median by which the solid metals' calculated surface energies exceed their liquids' measured surface tensions), and were 0.76 J/m² too high on average, most of all on nitrides, SiC and diamond, and their differences were worse than predicting none (1.04 against 0.54 J/m²). The dipole is unchecked. Where two metals' barriers were calculated to differ by 0.65 eV or more, the measured difference was typically a third of that, so a ranking of metals is the calculation's, and may not hold in real contacts. The 25 electron barriers that were calculated at 0.6 eV or less, with 1.5 eV or more for holes, were 0.5 eV too low on average. About a fifth of the library was added after this comparison: most of its magnets, ordered alloys and semimetals, every crystal of over 24 atoms, and those with Pr, Nd or a noble gas. Eleven electron barriers with those metals, seven of them Cr's, were then 0.77 eV off, or 0.43 without Cr on BN, which was 2.2 eV too low. Three more were stopped unfinished.", "properties": {"electron barrier": {"bar": "missed, with an error in a change of substrate of 0.63 eV, against a bar of 0.40 and 1.31 for predicting no change", "least_change_taken_as_resolved": "0.65 eV"}, "hole barrier": {"bar": "missed, with an error in a change of substrate of 0.80 eV, against a bar of 0.40 and 1.71 for predicting no change", "least_change_taken_as_resolved": "0.8 eV"}}, "failed": {"a barrier's change between two metals on one substrate": "an error of 0.44 eV, against a bar of 0.40 and 0.38 for predicting no change", "work of separation": "an error in a change of 1.04 J/m², against a bar of 0.45 and 0.54 for predicting no change"}}, "warnings": ["Nothing tests whether the two crystals would react, or whether this interface could be grown. Other faces, endings or oxygen contents can give very different values."], "caution": "Some of these results are doubtful; see the notes after them.", "substrate": {"formula": "AlNbO4", "space_group": "C2/m", "face": "(001)", "cells_in_the_ending": 1, "outer_planes_before_relaxing": "AlO₂, NbO at 0.5 Å, O at 2.1 Å, O at 2.4 Å", "hse06_gap_eV": 5.12, "spin_orbit_coupling_included": true, "bare_ionisation_energy_eV": 8.36, "bare_electron_affinity_eV": 3.25}, "film": {"formula": "In", "space_group": "I4/mmm", "face": "(101)", "cells_in_the_ending": 1, "outer_planes_before_relaxing": "In, In at 2.7 Å", "bare_work_function_eV": 3.97}, "fit": "10 cells of In(101) on 4 of AlNbO₄(001), with [010] along [1-10], in 90.9 Å² and 194 atoms; the film is strained by −0.2% and −4.5% in the plane and +3.9% along its normal", "values": {"electron_barrier_eV": 0.36, "hole_barrier_eV": 4.76, "work_of_separation_J_per_m2": 0.38, "shortest_distance_across_A": 2.87, "interface_dipole_eV": 0.36}, "standard_errors": {"electron_barrier_eV": 0.2, "hole_barrier_eV": 0.2}, "definitions": {"electron_barrier_eV": "The substrate's conduction edge less the Fermi level.", "hole_barrier_eV": "The Fermi level less the substrate's valence edge.", "work_of_separation_J_per_m2": "The energy to part the interface into two relaxed slabs, with the film still strained.", "shortest_distance_across_A": "The shortest distance between an atom of the substrate and one of the film.", "interface_dipole_eV": "How far joining raises the film's levels against the substrate's, from where a common vacuum level puts them.", "standard_errors": "Rough allowances for tied endings, a field in a slab or charge in r²SCAN's bands. They aren't statistical, and leave out the method's own error."}, "search": ["the learned potential PET-MAD, with D3's dispersion, relaxed 32 placings, and has a work of separation of 0.37 J/m² for this one", "AlNbO₄ ends, before relaxing and in one cell of its face, in AlO₂, NbO at 0.5 Å, O at 2.1 Å, O at 2.4 Å"], "other_endings": [], "bonding": "shortest distance across 2.87 Å (In–O, the film's atom first); contacts within 1.17 times their covalent radii and 0.7 Å of both atoms' shortest: none", "structure": {"cell_A": [[1.877, 6.054, 0.0], [-13.142, 6.054, 0.0], [0.0, 0.0, 44.8]], "symbols": "O O Al O Nb O O Nb O Al O O O O Al O Nb O O Nb O Al O O O O Al O Nb O O Nb O Al O O O O Al O Nb O O Nb O Al O O O O Al O Nb O O Nb O Al O O O O Al O Nb O O Nb O Al O O O O Al O Nb O O Nb O Al O O O O Al O Nb O O Nb O Al O O O O Al O Nb O O Nb O Al O O O O Al O Nb O O Nb O Al O O O O Al O Nb O O Nb O Al O O O O Al O Nb O O Nb O Al O O In In In In In In In In In In In In In In In In In In In In In In In In In In In In In In In In In In In In In In In In In In In In In In In In In In", "substrate_atoms": 144, "positions_from_the_learned_potential_A": [[-7.51, 8.1, 6.93], [-9.39, 10.33, 7.06], [-7.51, 9.89, 7.31], [-9.39, 5.83, 7.19], [-7.51, 6.36, 7.58], [-7.51, 9.79, 9.1], [-7.51, 6.49, 9.37], [-7.51, 9.94, 10.88], [-9.39, 10.46, 11.08], [-7.51, 6.34, 11.22], [-9.39, 6.0, 11.44], [-7.51, 8.17, 11.47], [-7.51, 10.1, 13.17], [-7.51, 6.23, 13.2], [-9.39, 5.88, 13.41], [-9.39, 7.81, 13.58], [-7.51, 8.34, 13.78], [-9.39, 5.72, 15.23], [-7.51, 8.48, 15.57], [-9.39, 5.86, 17.02], [-7.51, 6.39, 17.23], [-7.51, 8.32, 17.4], [-9.39, 7.97, 17.61], [-7.51, 10.15, 17.64], [-9.39, 6.04, 19.37], [-7.51, 8.2, 19.37], [-9.39, 7.86, 19.56], [-9.39, 9.8, 19.71], [-7.51, 10.32, 19.9], [-9.38, 7.75, 21.45], [-9.44, 4.37, 21.7], [-9.38, 7.84, 23.22], [-7.51, 8.39, 23.61], [-7.47, 10.36, 23.46], [-9.39, 9.99, 23.86], [-9.36, 6.1, 23.84], [-3.76, 8.1, 6.93], [-7.51, 4.27, 7.06], [-5.63, 3.84, 7.31], [-5.63, 5.83, 7.19], [-3.76, 6.36, 7.58], [-5.63, 3.74, 9.1], [-3.76, 6.49, 9.37], [-5.64, 3.88, 10.88], [-7.51, 4.41, 11.08], [-3.75, 6.34, 11.22], [-5.63, 6.0, 11.44], [-3.76, 8.17, 11.47], [-5.63, 4.05, 13.17], [-3.75, 6.23, 13.2], [-5.63, 5.88, 13.41], [-5.63, 7.81, 13.58], [-3.75, 8.34, 13.78], [-5.63, 5.72, 15.23], [-3.75, 8.48, 15.57], [-5.63, 5.86, 17.02], [-3.75, 6.39, 17.23], [-3.75, 8.32, 17.4], [-5.63, 7.97, 17.61], [-5.63, 4.1, 17.64], [-5.63, 6.04, 19.36], [-3.76, 8.2, 19.38], [-5.63, 7.86, 19.56], [-7.51, 3.74, 19.74], [-5.63, 4.27, 19.9], [-5.64, 7.71, 21.46], [-5.62, 4.41, 21.7], [-5.63, 7.85, 23.23], [-3.75, 8.37, 23.6], [-5.63, 4.3, 23.46], [-7.5, 3.89, 23.71], [-5.61, 6.09, 23.92], [-11.27, 8.1, 6.93], [0.0, 4.27, 7.06], [-11.26, 9.89, 7.31], [-11.26, 11.88, 7.19], [-11.27, 6.36, 7.58], [-11.27, 9.79, 9.1], [-11.27, 6.49, 9.37], [-11.27, 9.94, 10.88], [-0.0, 4.41, 11.08], [-11.26, 6.34, 11.22], [-11.26, 12.05, 11.44], [-11.27, 8.17, 11.47], [-11.26, 10.1, 13.17], [-11.26, 6.23, 13.2], [-11.26, 11.93, 13.41], [-0.0, 1.76, 13.58], [-11.26, 8.34, 13.78], [-11.26, 11.77, 15.23], [-11.26, 8.48, 15.57], [-11.26, 11.92, 17.02], [-11.26, 6.39, 17.23], [-11.26, 8.32, 17.4], [0.0, 1.92, 17.61], [-11.26, 10.15, 17.64], [1.87, 6.04, 19.36], [-11.26, 8.2, 19.37], [0.0, 1.81, 19.55], [0.0, 3.74, 19.73], [-11.26, 10.32, 19.9], [0.0, 1.67, 21.44], [-11.23, 10.45, 21.7], [0.0, 1.8, 23.21], [-11.26, 8.39, 23.6], [-11.3, 10.37, 23.47], [-0.01, 3.89, 23.74], [-0.03, 0.05, 23.89], [-1.88, 2.04, 6.93], [-3.75, 4.27, 7.06], [-1.88, 3.84, 7.31], [-1.88, 5.83, 7.19], [-0.0, 6.36, 7.58], [-1.88, 3.74, 9.1], [-0.0, 6.49, 9.37], [-1.88, 3.88, 10.88], [-3.76, 4.41, 11.08], [-0.0, 6.34, 11.22], [-1.88, 6.0, 11.44], [-1.88, 2.11, 11.47], [-1.88, 4.05, 13.17], [-0.0, 6.23, 13.2], [-1.88, 5.88, 13.41], [-3.75, 1.76, 13.58], [-1.88, 2.28, 13.78], [-1.88, 5.72, 15.23], [-1.88, 2.42, 15.57], [-1.88, 5.86, 17.02], [-0.0, 6.39, 17.23], [-1.88, 2.27, 17.4], [-3.75, 1.92, 17.61], [-1.88, 4.1, 17.64], [-1.88, 6.04, 19.35], [-1.88, 2.15, 19.37], [-3.75, 1.81, 19.56], [-3.75, 3.74, 19.73], [-1.88, 4.27, 19.9], [-1.88, 7.71, 21.45], [-1.87, 4.42, 21.7], [-3.75, 1.8, 23.22], [-1.88, 2.32, 23.59], [-1.89, 4.31, 23.46], [-3.75, 3.88, 23.72], [-1.88, 6.1, 23.92], [-1.79, 2.68, 37.87], [-1.33, 0.85, 35.1], [-3.12, 1.45, 32.34], [-1.57, 2.53, 29.56], [-0.13, 3.46, 26.71], [-9.49, 6.92, 37.87], [-9.02, 5.09, 35.1], [-10.82, 5.68, 32.34], [-9.29, 6.65, 29.57], [-7.63, 7.95, 26.96], [-12.68, 6.31, 37.87], [-10.34, 10.53, 35.1], [1.01, 5.08, 32.34], [-12.46, 6.16, 29.57], [-10.82, 7.58, 26.92], [-0.85, 5.71, 37.87], [-0.39, 3.88, 35.1], [-2.18, 4.47, 32.34], [-0.62, 5.57, 29.55], [1.29, 6.28, 26.62], [-7.24, 4.5, 37.87], [-4.89, 8.72, 35.1], [-6.69, 9.32, 32.34], [-7.01, 4.33, 29.62], [-5.18, 5.8, 26.57], [-8.55, 9.94, 37.87], [-8.09, 8.11, 35.1], [-9.88, 8.71, 32.34], [-8.38, 9.73, 29.59], [-8.31, 4.97, 26.74], [-11.74, 9.34, 37.87], [-11.28, 7.51, 35.1], [0.07, 2.05, 32.34], [-11.54, 9.23, 29.58], [-9.43, 10.41, 26.28], [-3.11, 8.13, 37.87], [-2.64, 6.3, 35.1], [-4.43, 6.89, 32.34], [-2.85, 8.0, 29.6], [-3.21, 3.26, 26.79], [-6.3, 7.52, 37.87], [-5.83, 5.69, 35.1], [-7.63, 6.29, 32.34], [-6.05, 7.34, 29.63], [-4.38, 8.72, 26.93], [-4.04, 5.1, 37.87], [-3.58, 3.27, 35.1], [-5.37, 3.87, 32.34], [-3.8, 5.0, 29.55], [-1.91, 6.23, 26.56]], "relaxed_positions_A": [[-7.51, 8.1, 6.93], [-9.39, 10.33, 7.06], [-7.51, 9.89, 7.31], [-9.39, 5.83, 7.19], [-7.51, 6.36, 7.58], [-7.51, 9.79, 9.1], [-7.51, 6.49, 9.37], [-7.51, 9.94, 10.88], [-9.39, 10.46, 11.08], [-7.51, 6.34, 11.22], [-9.39, 6.0, 11.44], [-7.51, 8.17, 11.47], [-7.51, 10.1, 13.17], [-7.51, 6.23, 13.2], [-9.39, 5.88, 13.41], [-9.39, 7.81, 13.58], [-7.51, 8.34, 13.78], [-9.39, 5.72, 15.23], [-7.51, 8.48, 15.57], [-9.39, 5.86, 17.02], [-7.51, 6.39, 17.23], [-7.51, 8.32, 17.4], [-9.39, 7.97, 17.61], [-7.51, 10.15, 17.64], [-9.39, 6.03, 19.32], [-7.51, 8.2, 19.37], [-9.39, 7.85, 19.59], [-9.39, 9.79, 19.72], [-7.51, 10.31, 19.92], [-9.39, 7.72, 21.43], [-9.4, 4.39, 21.7], [-9.39, 7.85, 23.22], [-7.51, 8.37, 23.59], [-7.5, 10.35, 23.5], [-9.39, 9.94, 23.74], [-9.38, 6.1, 23.84], [-3.76, 8.1, 6.93], [-7.51, 4.27, 7.06], [-5.63, 3.84, 7.31], [-5.63, 5.83, 7.19], [-3.76, 6.36, 7.58], [-5.63, 3.74, 9.1], [-3.76, 6.49, 9.37], [-5.64, 3.88, 10.88], [-7.51, 4.41, 11.08], [-3.75, 6.34, 11.22], [-5.63, 6.0, 11.44], [-3.76, 8.17, 11.47], [-5.63, 4.05, 13.17], [-3.75, 6.23, 13.2], [-5.63, 5.88, 13.41], [-5.63, 7.81, 13.58], [-3.75, 8.34, 13.78], [-5.63, 5.72, 15.23], [-3.75, 8.48, 15.57], [-5.63, 5.86, 17.02], [-3.75, 6.39, 17.23], [-3.75, 8.32, 17.4], [-5.63, 7.97, 17.61], [-5.63, 4.1, 17.64], [-5.63, 6.03, 19.32], [-3.75, 8.2, 19.37], [-5.63, 7.85, 19.59], [-7.51, 3.73, 19.73], [-5.63, 4.26, 19.92], [-5.63, 7.71, 21.44], [-5.63, 4.41, 21.7], [-5.63, 7.85, 23.22], [-3.75, 8.37, 23.58], [-5.64, 4.29, 23.49], [-7.51, 3.88, 23.71], [-5.63, 6.1, 23.87], [-11.27, 8.1, 6.93], [0.0, 4.27, 7.06], [-11.26, 9.89, 7.31], [-11.26, 11.88, 7.19], [-11.27, 6.36, 7.58], [-11.27, 9.79, 9.1], [-11.27, 6.49, 9.37], [-11.27, 9.94, 10.88], [-0.0, 4.41, 11.08], [-11.26, 6.34, 11.22], [-11.26, 12.05, 11.44], [-11.27, 8.17, 11.47], [-11.26, 10.1, 13.17], [-11.26, 6.23, 13.2], [-11.26, 11.93, 13.41], [0.0, 1.76, 13.58], [-11.26, 8.34, 13.78], [-11.26, 11.77, 15.23], [-11.26, 8.48, 15.57], [-11.26, 11.92, 17.02], [-11.26, 6.39, 17.23], [-11.26, 8.32, 17.4], [0.0, 1.92, 17.61], [-11.26, 10.15, 17.64], [1.88, 6.03, 19.32], [-11.26, 8.2, 19.37], [0.0, 1.8, 19.59], [0.0, 3.73, 19.72], [-11.26, 10.31, 19.92], [0.0, 1.66, 21.43], [-11.26, 10.45, 21.7], [0.0, 1.79, 23.22], [-11.27, 8.38, 23.58], [-11.27, 10.35, 23.5], [-0.0, 3.88, 23.74], [-0.01, 0.04, 23.86], [-1.88, 2.04, 6.93], [-3.75, 4.27, 7.06], [-1.88, 3.84, 7.31], [-1.88, 5.83, 7.19], [-0.0, 6.36, 7.58], [-1.88, 3.74, 9.1], [-0.0, 6.49, 9.37], [-1.88, 3.88, 10.88], [-3.76, 4.41, 11.08], [0.0, 6.34, 11.22], [-1.88, 6.0, 11.44], [-1.88, 2.11, 11.47], [-1.88, 4.05, 13.17], [0.0, 6.23, 13.2], [-1.88, 5.88, 13.41], [-3.75, 1.76, 13.58], [-1.88, 2.28, 13.78], [-1.88, 5.72, 15.23], [-1.88, 2.42, 15.57], [-1.88, 5.86, 17.02], [0.0, 6.39, 17.23], [-1.88, 2.27, 17.4], [-3.75, 1.92, 17.61], [-1.88, 4.1, 17.64], [-1.88, 6.03, 19.32], [-1.88, 2.15, 19.37], [-3.75, 1.8, 19.59], [-3.75, 3.73, 19.73], [-1.88, 4.26, 19.92], [-1.88, 7.7, 21.44], [-1.87, 4.41, 21.7], [-3.75, 1.79, 23.22], [-1.88, 2.32, 23.57], [-1.88, 4.29, 23.5], [-3.75, 3.87, 23.71], [-1.88, 6.1, 23.88], [-1.51, 2.73, 37.88], [-1.05, 0.9, 35.11], [-2.84, 1.5, 32.34], [-1.54, 2.53, 29.57], [0.02, 3.52, 26.77], [-9.21, 6.97, 37.88], [-8.74, 5.14, 35.11], [-10.54, 5.74, 32.34], [-9.26, 6.71, 29.62], [-7.53, 8.0, 26.93], [-12.4, 6.37, 37.88], [-10.06, 10.59, 35.11], [1.29, 5.13, 32.34], [-12.45, 6.19, 29.6], [-10.75, 7.37, 26.92], [-0.57, 5.76, 37.88], [-0.11, 3.93, 35.11], [-1.9, 4.53, 32.34], [-0.63, 5.57, 29.57], [1.13, 6.48, 26.78], [-6.95, 4.55, 37.88], [-4.61, 8.77, 35.11], [-6.41, 9.37, 32.34], [-7.03, 4.34, 29.61], [-5.23, 5.69, 26.81], [-8.27, 10.0, 37.88], [-7.8, 8.17, 35.11], [-9.6, 8.77, 32.34], [-8.36, 9.76, 29.58], [-8.43, 5.01, 26.83], [-11.46, 9.39, 37.88], [-11.0, 7.56, 35.11], [0.35, 2.11, 32.34], [-11.52, 9.23, 29.57], [-9.7, 10.34, 26.72], [-2.82, 8.18, 37.88], [-2.36, 6.35, 35.11], [-4.15, 6.95, 32.34], [-2.85, 8.0, 29.61], [-3.11, 3.21, 26.88], [-6.02, 7.58, 37.88], [-5.55, 5.75, 35.11], [-7.34, 6.34, 32.34], [-6.04, 7.36, 29.64], [-4.38, 8.7, 26.94], [-3.76, 5.16, 37.88], [-3.3, 3.33, 35.11], [-5.09, 3.92, 32.34], [-3.81, 4.97, 29.6], [-2.04, 6.23, 26.75]], "largest_force_eV_per_A": 0.041}, "notes_on_the_results": {"known_limit": "Against measurements of liquid metals on crystals with a gap, this method's works of separation did worse than predicting no change. They are those of ideal, clean faces, and can be many times the measured ones, above all on diamond, SiC and nitrides. Our DFT code often warns that a k-mesh, which is shifted off Γ, lacks the crystal's symmetry. For 107 bulk crystals with that warning, the HSE06 gaps were within 0.1 eV of VASP's. Its effect on the slabs is untested. ", "warnings": ["The Fermi level has reached r²SCAN's own conduction band, whose carriers hold it back, so the barriers are less sure. The edges are read just behind the relaxed atoms."]}, "run_times": ["structure search with the learned potential PET-MAD and D3 (194 atoms): 576 s on 16 vCPUs (AMD EPYC).", "r²SCAN+rVV10 potentials and edges of a bulk crystal in our DFT code (12 atoms): 6 s on 16 vCPUs (AMD EPYC).", "HSE06 band edges of a bulk crystal in our DFT code (12 atoms): 10 s on 16 vCPUs (AMD EPYC).", "r²SCAN+rVV10 relaxation of a slab in our DFT code, 3 runs (50 to 194 atoms): 31 to 742 s each on 16 vCPUs (AMD EPYC, Intel Xeon).", "r²SCAN+rVV10 single point of a slab in our DFT code, 3 runs (50 to 194 atoms): 38 to 454 s each on 16 vCPUs (AMD EPYC, Intel Xeon)."]}